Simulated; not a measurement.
{"film": "amorphous In–Ga–Zn oxide (In:Ga:Zn = 3:1:2)", "defect": "one added F", "series": "Added F atoms in amorphous In–Ga–Zn oxide (In:Ga:Zn = 3:1:2), from site to site", "method": "Plane-wave PAW DFT in our DFT code, at the one k-point (¼, ¼, ¼) and at the film's own fixed lattice. r²SCAN found the structures, with the middle of a smooth cutoff at 330 eV in the searches and then at 540 eV. HSE06, DD-PBE0 and HISS are single points at those structures, at 510 eV. DD-PBE0 has 1/ε∞ = 0.26 of exact exchange, by the film's calculated ε∞, and HISS is a double range-separated hybrid. An even number of electrons was relaxed without spin, and then tested for a lower magnetic state in r²SCAN, but not in the hybrids. \"HSE06, relaxed\" is no single point, but has each structure converged again in HSE06. At each charge DFT relaxed starting structures about the site. Where a first round of those gave a form of the wanted sort, with an even number of electrons, a learned potential proposed more. The lowest form of that sort was taken, which needn't be the lowest in the cell. Where hops were searched, it then settled, step by step, into any lower minimum that it reaches with its charge kept, either over less than 0.2 eV or, if that minimum is no hop away, by a way no higher than its lowest hop. The film wasn't annealed about it. Only the ion F⁻ was searched, between the film's atoms or in the place of an O that it pushes out. The first starts lay within about 3.5 Å of the chosen O, and were followed wherever they relaxed to. A hop moves the defect by over 1.5 Å, or changes which anions are bonded to each other. It keeps its charge all the way, and in r²SCAN has a barrier back of at least 0.15 eV. Ways on which the charge leaves for a band weren't aimed at, and don't count. A move of under 2.5 Å counts only if the ion both loses a metal and gains one. Changing places with an O was hardly searched. A hop may only cross the void that it's in, and leaving that can take several times as much, so the lowest doesn't show how mobile it is. A hop's barrier is r²SCAN's highest saddle over the start, with no zero-point energy or correction for images. Where it has several, those within 0.1 eV of that one were tested too, and some lower ones, as where its prefactor is large. Its rate adds the waiting time over any of them that lengthens the wait by a quarter or more in some method. An untested one may still be the slowest. A rate is along that one way, and counts no time in any minimum but the start. A hop's end may fall further. A single hop may be undone, so these aren't the activation energies of diffusion. Climbing-image nudged elastic bands (NEBs) ran towards the likeliest neighbouring minima. A saddle was sought at each hump, and any that converged was relaxed down both sides, until saddles, or NEBs with no hump, joined the two ends, or a few rounds had run. The lowest hops found are given, with each sort of end in turn. Rates are from harmonic transition-state theory with quantum modes and no thermal expansion, times Skodje and Truhlar's tunnelling factor for a parabolic barrier. A prefactor is one saddle's rate divided by exp(−barrier/kT), so it includes the zero-point energy, which the barrier leaves out. Every method's rate has r²SCAN's prefactor, in which any other mode within 15 cm⁻¹ of zero counts as 15. The modes are the whole cell's, at the lower cutoff. Structures and charges are r²SCAN's. A way that was still unjoined after a few rounds of NEBs was dropped, unless those put it under every joined hop, in which case more were run. In, Ga and Zn count as bonded to O, F or N within 2.65, 2.35 and 2.5 Å, and to Cl within 0.35 more. Two anions are bonded within 2.1 Å, or 2.3 with Cl. A metal's count of O leaves out an added O₂. Its bond to O is broken or made if it passes that length by 0.15 Å on both sides.", "film's_making": "The film is modelled by 7 cubic, periodic and stoichiometric cells of 168 atoms, with no surface and no hydrogen of their own. A learned potential cooled each from a melt, at 10 K/ps from 1,900 to 700 K, at no pressure. 1 more of this film's cells was dropped for beginning to crystallise. r²SCAN relaxed the cells to zero pressure, though a cube keeps a shear stress of about 1 GPa, and aged them: it put a vacancy (neutral, and +2) or a proton at each O, or a hydride beside each metal atom, relaxed, undid that and relaxed again, and kept any form that was over 0.04 eV lower with no O–O or metal–metal bond. A wider search can still find lower ones. A sputtered or ALD film isn't made so, and its structure may differ.", "known_errors": "At 14 sites of seven such defects in two compositions, r²SCAN's search was repeated with about twice the starts and paths. Two, of F and Cl in an O's place, found lower starts and hadn't ended. Of the others' 14 lowest barriers, eight stayed within 0.05 eV, and six fell, by 3 to 23%, so a lower hop is often missed. Converged again in cells four times as large, in r²SCAN at the lower cutoff, 13 barriers moved by 0.06 eV (root mean square; 4% of their mean), and one of them by about 20%. Another, which moves 26 atoms, didn't converge there. At the same structures, 94 r²SCAN barriers, none of them O₂'s, differed in VASP by 0.05 eV (root mean square; 4% of their mean), and the oxide ion's by 9%. Against the RPA at the same structures, 131 barriers of F, Cl, N₂ and the oxide ion differed by 8% in r²SCAN, 4% in HSE06, 5% in DD-PBE0 and 14% in HISS (root mean squares, over their mean of 1.3 eV). These defects' prefactors weren't tested, and nor was the harmonic approximation.", "lab_check": "We know of no measured barrier or rate that is surely this defect's, so these values are unchecked.", "cell": {"atoms": "In36 Ga12 Zn24 O96", "side_Å": 13.04, "film's_density_g/cm³": 6.19}, "site": "cell 3, site 82, an O that was chosen at random, apart from its cell's others", "charges": [{"charge": "−1", "start": {"it_is": "a fluoride ion", "its_anions": [{"atom": "F", "its_metals_(and_how_many_O_each_has)": "In at 2.09 Å (4 O), In at 2.30 Å (5 O), In at 2.56 Å (6 O)", "Bader_charge_e": -0.8}]}, "search": "21 relaxations at neighbouring places, 27 NEBs and 36 saddles, some of which may be the same", "hops": [{"hop": "F moves to another place", "its_move_Å": 3.21, "its_metals": {"kept": "In", "lost": "In2", "gained": "GaZn"}, "saddles_on_the_way": 1, "film's_change": {"furthest_move": "F by 3.21 Å", "move_over_0.5_Å": "1 F, 3 O and 1 Zn", "bonds_broken": "1 Zn–O"}, "saddle": {"its_unstable_mode_moves_most": "F", "its_anions": [{"atom": "F", "its_metals_(and_how_many_O_each_has)": "In at 2.19 Å (4 O), In at 2.20 Å (4 O), Zn at 2.36 Å (4 O)", "Bader_charge_e": -0.8}], "atoms_within_3.5_Å_of_the_moving_F_xyz": "F 0.00 0.00 0.00; In 1.03 0.53 1.86; In -0.44 -2.06 -0.63; Zn -0.93 2.13 -0.41; O -0.82 1.51 1.66; O 1.64 -1.79 -0.57; O 0.93 0.67 -2.57; O -2.36 -1.57 -0.13; O -2.20 1.20 -1.56; O 2.55 1.33 0.79; O -0.38 -1.62 -2.65; Zn 1.71 -1.05 -2.47; In -1.07 0.35 -3.13; Ga -2.14 0.58 2.63; O 0.61 -1.03 3.23", "imaginary_wavenumber_cm⁻¹": 67}, "end": {"it_is": "a fluoride ion", "its_anions": [{"atom": "F", "its_metals_(and_how_many_O_each_has)": "Ga at 2.03 Å (5 O), Zn at 2.04 Å (4 O), In at 2.28 Å (4 O)", "Bader_charge_e": -0.81}]}, "end_over_the_start_eV": {"r²SCAN": 0.3, "HSE06": 0.29, "DD-PBE0": 0.3, "HISS": 0.41, "HSE06, relaxed": 0.28}, "barrier_eV": {"r²SCAN": 0.71, "HSE06": 0.67, "DD-PBE0": 0.68, "HISS": 0.66, "HSE06, relaxed": 0.67}, "barrier's_range_across_methods": {"eV": 0.04, "percent_of_their_mean": 6}, "zero-point_change_eV": 0.0, "rates": {"100 °C": {"prefactor_THz": 7.5, "log10_of_the_rate_per_second": {"r²SCAN": 3.3, "HSE06": 3.8, "DD-PBE0": 3.8, "HISS": 3.9, "HSE06, relaxed": 3.8}, "range_in_decades": 0.6}, "250 °C": {"prefactor_THz": 8.1, "log10_of_the_rate_per_second": {"r²SCAN": 6.1, "HSE06": 6.4, "DD-PBE0": 6.4, "HISS": 6.5, "HSE06, relaxed": 6.5}, "range_in_decades": 0.4}, "400 °C": {"prefactor_THz": 8.4, "log10_of_the_rate_per_second": {"r²SCAN": 7.6, "HSE06": 7.9, "DD-PBE0": 7.9, "HISS": 8.0, "HSE06, relaxed": 7.9}, "range_in_decades": 0.3}}}, {"hop": "F moves to another place", "its_move_Å": 2.85, "its_metals": {"kept": "In", "lost": "In2", "gained": "InGa"}, "saddles_on_the_way": 1, "film's_change": {"furthest_move": "F by 2.85 Å", "move_over_0.5_Å": "1 F, 4 O and 1 Zn", "bonds_broken": "1 In–O and 1 Zn–O", "bonds_made": "3 In–O and 4 Zn–O"}, "saddle": {"its_unstable_mode_moves_most": "F", "its_anions": [{"atom": "F", "its_metals_(and_how_many_O_each_has)": "Ga at 2.07 Å (4 O), In at 2.16 Å (5 O), In at 2.62 Å (6 O)", "Bader_charge_e": -0.82}], "atoms_within_3.5_Å_of_the_moving_F_xyz": "F 0.00 0.00 0.00; Ga 1.69 0.21 -1.19; In -1.40 0.27 1.62; O 1.04 -1.52 -1.48; O -0.37 2.09 1.42; In -0.88 -2.29 -0.93; O -2.45 -1.17 0.32; O 0.81 1.48 -2.26; O 2.28 1.73 -0.11; O -0.13 -0.92 2.77; In -1.09 0.70 -2.62; In 1.44 -1.84 1.82; O -1.76 -1.20 -2.46; O 0.07 -3.16 0.82; In 0.66 3.21 -0.09; O 2.84 -0.28 1.89", "imaginary_wavenumber_cm⁻¹": 114}, "end": {"it_is": "a fluoride ion", "its_anions": [{"atom": "F", "its_metals_(and_how_many_O_each_has)": "Ga at 1.94 Å (4 O), In at 2.17 Å (5 O), In at 2.49 Å (5 O)", "Bader_charge_e": -0.81}]}, "end_over_the_start_eV": {"r²SCAN": 1.13, "HSE06": 1.12, "DD-PBE0": 1.14, "HISS": 1.29, "HSE06, relaxed": 1.11}, "barrier_eV": {"r²SCAN": 1.69, "HSE06": 1.62, "DD-PBE0": 1.63, "HISS": 1.71, "HSE06, relaxed": 1.61}, "barrier's_range_across_methods": {"eV": 0.11, "percent_of_their_mean": 6}, "zero-point_change_eV": -0.03, "rates": {"100 °C": {"prefactor_THz": 170.0, "log10_of_the_rate_per_second": {"r²SCAN": -8.6, "HSE06": -7.6, "DD-PBE0": -7.8, "HISS": -8.9, "HSE06, relaxed": -7.5}, "range_in_decades": 1.4}, "250 °C": {"prefactor_THz": 160.0, "log10_of_the_rate_per_second": {"r²SCAN": -2.1, "HSE06": -1.4, "DD-PBE0": -1.5, "HISS": -2.3, "HSE06, relaxed": -1.3}, "range_in_decades": 1.0}, "400 °C": {"prefactor_THz": 160.0, "log10_of_the_rate_per_second": {"r²SCAN": 1.5, "HSE06": 2.1, "DD-PBE0": 2.0, "HISS": 1.4, "HSE06, relaxed": 2.2}, "range_in_decades": 0.8}}}], "barriers_of_the_other_hops_that_were_found,_in_r²SCAN_at_the_lower_cutoff_eV": [1.86, 1.96, 2.04, 2.13, 2.39], "notes": ["r²SCAN's search also met a minimum 0.29 eV under the start, with the defect 4.2 Å away and 4 of the atoms moved by over 0.5 Å."]}], "note_on_the_runs": "A run of rough relaxations has up to four, with the time of all and the steps of the longest.", "run_times": ["rough r²SCAN relaxations of a search, in our DFT code, 6 runs (169 atoms): 304 to 1,084 s each on 4 vCPUs (AMD EPYC, Intel Xeon).", "rough r²SCAN bands, with their saddles and descents, in our DFT code, 27 runs (169 atoms): 174 to 6,481 s each on 4 vCPUs (AMD EPYC, Intel Xeon).", "r²SCAN saddle search and single point, in our DFT code, 2 runs (169 atoms): 213 to 342 s each on 8 vCPUs (AMD EPYC).", "single points in HSE06, DD-PBE0, HISS, with the search for lower states, in our DFT code, 3 runs (169 atoms): 995 to 1,126 s each on 16 vCPUs (AMD EPYC).", "HSE06 saddle search and single point, in our DFT code, 2 runs (169 atoms): 1,100 to 1,137 s each on 16 vCPUs (AMD EPYC).", "r²SCAN relaxation and single point, in our DFT code, 2 runs (169 atoms): 278 to 283 s each on 8 vCPUs (AMD EPYC).", "single points in HSE06, DD-PBE0, HISS, with the search for lower states, in our DFT code (169 atoms): 43 s on one H100.", "HSE06 relaxation and single point, in our DFT code (169 atoms): 23 s on one H100.", "the whole cell's rough r²SCAN force constants, by finite differences, in our DFT code, 3 runs (169 atoms): 17,652 to 34,114 s each on 4 vCPUs (AMD EPYC, Intel Xeon).", "HSE06 relaxation and single point, in our DFT code (169 atoms): 640 s on 16 vCPUs (AMD EPYC)."]}